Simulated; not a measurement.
{"formula": "Ba2Mo3As3", "space_group": "P-6m2", "property": "Bader charges", "method": {"name": "r²SCAN, with Bader's analysis of the density", "program": "our DFT code", "known_error": "In our tests on over 100 crystals, our DFT code's and VASP's mean charges of an element differed by 0.01 e in the median, and by about 0.3 e at most, in perchlorates, where our DFT code's match a calculation with all the electrons."}, "notes": ["Sites are numbered by element in the order of the structure's list, and are given only where an element's atoms differ by 0.05 e or more.", "A Bader charge is not an oxidation state: in a salt it's usually smaller, and in an alloy it also counts how the atoms share the space.", "Our own script averages the atoms' charges, and gives any maximum of the density on a bond between two like atoms of a non-metal or metalloid to those atoms.", "Electrons between the atoms, as in an electride, count as an atom's unless the density has a maximum there."], "structure": {"cell": {"a": 9.979, "c": 4.508}, "sites": [["Ba", "1a", 0, 0, 0], ["Ba", "3k", 0.2051, 0.7949, 0.5], ["Mo", "3j", 0.7571, 0.2429, 0], ["Mo", "3k", 0.5783, 0.4217, 0.5], ["As", "3j", 0.4877, 0.5123, 0], ["As", "3k", 0.8476, 0.1524, 0.5]], "relaxed_in": "r²SCAN", "starting_structure": "a guess, made by putting other elements into another crystal's structure, and relaxing or resizing it with learned potentials"}, "values": {"mean_charges_e": {"Ba": 1.25, "Mo": 0.49, "As": -1.32}, "charges_of_unlike_sites_e": {"Ba1": 1.32, "Ba2": 1.22}, "mean_basin_volumes_Å3": {"Ba": 28.8, "Mo": 15.2, "As": 30.3}}, "ground_state": {"method": "r²SCAN", "program": "our DFT code", "energy_above_hull_meV_per_atom": 0, "magnetic_order": "none"}, "run_times": {"this_property": ["Our DFT code, r²SCAN single point with Bader charges (16 atoms, 275 k-points): 52 s on 4 vCPUs (AMD EPYC)."]}}